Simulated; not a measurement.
{"series": "Paramagnetic pairs with an interstitial O in monoclinic ZrO₂, at the charge 0", "what_changes": "its partner (a small v is a vacancy)", "about": "These values are gathered from the members' own records, and the series may have further members that aren't given here. A pair of members is compared in the methods that have both. The methods disagree on it if two put it in opposite orders, each by more than any stated margin, and it's otherwise too close to tell if one is within that margin. Signs are counted likewise. A percentage is null where the mean size is within the margin. Agreement between methods doesn't show that they're right.", "quantities": [{"quantity": "the principal hyperfine coupling of ¹⁷O, for the shell and along the axis where it's largest in HSE06, in MHz", "methods_and_checks": ["These are calculated by DFT in VASP, in HSE06, a dielectric-dependent PBE0, r²SCAN and PBEsol, all at HSE06's static structure, with no spin–orbit coupling. Even in the hybrids, a small isotropic part can be off by tens of per cent or more for that reason, as each record's tests on radicals show. Each cell has one k-point. For the same spin density a coupling goes as 1/S. Against measured couplings, HSE06's median error in size was 7% for nuclei other than transition-metal guests' own, which passed our check, and 39% for those, which missed it: d³ and d⁵ ions were too small, and the d⁷ and d⁸ ions of Co, Ni and Cu too large."], "members": [{"member": "H_i, S = 1/2", "note": "a small coupling of Zr is rough; never the lowest charge", "HSE06": -272.0, "DD-PBE0": -263.0, "r²SCAN": -302.0, "PBEsol": -216.0}, {"member": "Nb_Zr, S = 1/2", "note": "a small coupling of Zr is rough; never the lowest charge", "HSE06": -249.0, "DD-PBE0": -241.0, "r²SCAN": -271.0, "PBEsol": -203.0}, {"member": "Ta_Zr, S = 1/2", "note": "a small coupling of Zr is rough; never the lowest charge", "HSE06": -249.0, "DD-PBE0": -241.0, "r²SCAN": -271.0, "PBEsol": -203.0}], "agreement": {"margin": 1.0, "all methods": {"on_each_member's_sign": {"agree": 3, "disagree": 0}, "on_each_pair's_order": {"agree": 2, "disagree": 0, "too_close_to_tell": 1}}, "DD-PBE0 against HSE06": {"on_each_member's_sign": {"agree": 3, "disagree": 0}, "on_each_pair's_order": {"agree": 2, "disagree": 0, "too_close_to_tell": 1}, "mean_difference": 8.33, "mean_absolute_difference_as_percent_of_the_mean_size": 3.2, "mean_absolute_difference_in_changes_between_members_as_percent_of_their_mean_size": 4.3}, "r²SCAN against HSE06": {"on_each_member's_sign": {"agree": 3, "disagree": 0}, "on_each_pair's_order": {"agree": 2, "disagree": 0, "too_close_to_tell": 1}, "mean_difference": -24.7, "mean_absolute_difference_as_percent_of_the_mean_size": 9.6, "mean_absolute_difference_in_changes_between_members_as_percent_of_their_mean_size": 34.8}, "PBEsol against HSE06": {"on_each_member's_sign": {"agree": 3, "disagree": 0}, "on_each_pair's_order": {"agree": 2, "disagree": 0, "too_close_to_tell": 1}, "mean_difference": 49.3, "mean_absolute_difference_as_percent_of_the_mean_size": 19.2, "mean_absolute_difference_in_changes_between_members_as_percent_of_their_mean_size": 43.5}}}, {"quantity": "the principal hyperfine coupling of ⁹¹Zr, for the shell and along the axis where it's largest in HSE06, in MHz", "methods_and_checks": ["These are calculated by DFT in VASP, in HSE06, a dielectric-dependent PBE0, r²SCAN and PBEsol, all at HSE06's static structure, with no spin–orbit coupling. Even in the hybrids, a small isotropic part can be off by tens of per cent or more for that reason, as each record's tests on radicals show. Each cell has one k-point. For the same spin density a coupling goes as 1/S. Against measured couplings, HSE06's median error in size was 7% for nuclei other than transition-metal guests' own, which passed our check, and 39% for those, which missed it: d³ and d⁵ ions were too small, and the d⁷ and d⁸ ions of Co, Ni and Cu too large."], "members": [{"member": "H_i, S = 1/2", "note": "a small coupling of Zr is rough; never the lowest charge", "HSE06": 16.6, "DD-PBE0": 15.9, "r²SCAN": 14.4, "PBEsol": 12.5}, {"member": "Nb_Zr, S = 1/2", "note": "a small coupling of Zr is rough; never the lowest charge", "HSE06": 17.9, "DD-PBE0": 15.8, "r²SCAN": 15.1, "PBEsol": 12.9}, {"member": "Ta_Zr, S = 1/2", "note": "a small coupling of Zr is rough; never the lowest charge", "HSE06": 17.1, "DD-PBE0": 15.6, "r²SCAN": 15.1, "PBEsol": 13.8}], "agreement": {"margin": 1.0, "all methods": {"on_each_member's_sign": {"agree": 3, "disagree": 0}, "on_each_pair's_order": {"agree": 0, "disagree": 0, "too_close_to_tell": 3}}, "DD-PBE0 against HSE06": {"on_each_member's_sign": {"agree": 3, "disagree": 0}, "on_each_pair's_order": {"agree": 0, "disagree": 0, "too_close_to_tell": 3}, "mean_difference": -1.43, "mean_absolute_difference_as_percent_of_the_mean_size": 8.3, "mean_absolute_difference_in_changes_between_members_as_percent_of_their_mean_size": null}, "r²SCAN against HSE06": {"on_each_member's_sign": {"agree": 3, "disagree": 0}, "on_each_pair's_order": {"agree": 0, "disagree": 0, "too_close_to_tell": 3}, "mean_difference": -2.33, "mean_absolute_difference_as_percent_of_the_mean_size": 13.6, "mean_absolute_difference_in_changes_between_members_as_percent_of_their_mean_size": null}, "PBEsol against HSE06": {"on_each_member's_sign": {"agree": 3, "disagree": 0}, "on_each_pair's_order": {"agree": 0, "disagree": 0, "too_close_to_tell": 3}, "mean_difference": -4.13, "mean_absolute_difference_as_percent_of_the_mean_size": 24.0, "mean_absolute_difference_in_changes_between_members_as_percent_of_their_mean_size": null}}}]}